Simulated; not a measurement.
{"series": "Adsorption of the compounds MCl4 on fluorinated rutile TiO₂(110), with 5.2 terminal F and 5.2 bridging F per nm², beyond DFT", "what_changes": "the central atom M", "about": "These values are gathered from the members' own records, and the series may have further members that aren't given here. A pair of members is compared in the methods that have both. The methods disagree on it if two put it in opposite orders, each by more than any stated margin, and it's otherwise too close to tell if one is within that margin. Signs are counted likewise. A percentage is null where the mean size is within the margin. Agreement between methods doesn't show that they're right.", "quantities": [{"quantity": "adsorption energy, in eV", "methods_and_checks": ["Plane-wave PAW DFT, with one adsorbate in a periodic slab's cell. A learned potential proposed the poses, r²SCAN+rVV10 relaxed the best, and the other functionals took its lowest structure, which they relaxed again on metals and left as it was elsewhere, so another form may be lower in them. Each value is for the lowest structure found in which the adsorbate stays whole, counted from the clean slab and the free adsorbate, and is negative for binding. A member that reacted in every start, or in effect in its lowest structure, is missing. Reactions weren't searched for and no barrier was calculated, so a member with no remark on a lower product may be only metastable too. Members can also differ in their cell, as each one's coverage shows, and unlike surfaces in their slab's thickness and in how fully they're ended. The methods beyond DFT are single points on r²SCAN+rVV10's structures. The RPA takes the whole slab and PBEsol's orbitals, and rSE adds renormalised single excitations. A CCSD(T)-corrected value is RPA+rSE's on the slab, or failing that r²SCAN+rVV10's, plus CCSD(T)'s difference from it on a capped cluster."], "members": [{"member": "SiCl4", "note": "0.9 per nm²; no bond to the surface; counted from a metastable form of the clean slab; in r²SCAN+rVV10 its class is unchecked against measurements; in RPA+rSE its class is unchecked against measurements", "RPA+rSE": -0.39, "RPA": -0.3, "r²SCAN+rVV10": -0.38, "rev-vdW-DF2": -0.3, "RPBE-D3": -0.36, "HSE06-D3": -0.53, "ωB97M-V": -0.4}, {"member": "TiCl4", "note": "0.9 per nm²; no bond to the surface; counted from a metastable form of the clean slab; in r²SCAN+rVV10 its class is unchecked against measurements; in RPA+rSE its class is unchecked against measurements", "RPA+rSE": -0.41, "RPA": -0.29, "r²SCAN+rVV10": -0.38, "rev-vdW-DF2": -0.27, "RPBE-D3": -0.36, "HSE06-D3": -0.54, "ωB97M-V": -0.39}, {"member": "HfCl4", "note": "0.9 per nm²; Cl bonded to the surface's Ti at 2.48 Å; counted from a metastable form of the clean slab; in r²SCAN+rVV10 its class is unchecked against measurements; in RPA+rSE its class is unchecked against measurements", "RPA+rSE": -0.88, "RPA": -0.54, "r²SCAN+rVV10": -0.72, "rev-vdW-DF2": -0.42, "RPBE-D3": -0.17, "HSE06-D3": -0.8, "ωB97M-V": -0.7}], "agreement": {"margin": 0.05, "all methods": {"on_each_member's_sign": {"agree": 3, "disagree": 0}, "on_each_pair's_order": {"agree": 0, "disagree": 2, "too_close_to_tell": 1}}, "RPA against RPA+rSE": {"on_each_member's_sign": {"agree": 3, "disagree": 0}, "on_each_pair's_order": {"agree": 2, "disagree": 0, "too_close_to_tell": 1}, "mean_difference": 0.183, "mean_absolute_difference_as_percent_of_the_mean_size": 32.7, "mean_absolute_difference_in_changes_between_members_as_percent_of_their_mean_size": 51.0}, "r²SCAN+rVV10 against RPA+rSE": {"on_each_member's_sign": {"agree": 3, "disagree": 0}, "on_each_pair's_order": {"agree": 2, "disagree": 0, "too_close_to_tell": 1}, "mean_difference": 0.0667, "mean_absolute_difference_as_percent_of_the_mean_size": 11.9, "mean_absolute_difference_in_changes_between_members_as_percent_of_their_mean_size": 30.6}, "rev-vdW-DF2 against RPA+rSE": {"on_each_member's_sign": {"agree": 3, "disagree": 0}, "on_each_pair's_order": {"agree": 2, "disagree": 0, "too_close_to_tell": 1}, "mean_difference": 0.23, "mean_absolute_difference_as_percent_of_the_mean_size": 41.1, "mean_absolute_difference_in_changes_between_members_as_percent_of_their_mean_size": 75.5}, "RPBE-D3 against RPA+rSE": {"on_each_member's_sign": {"agree": 3, "disagree": 0}, "on_each_pair's_order": {"agree": 0, "disagree": 2, "too_close_to_tell": 1}, "mean_difference": 0.263, "mean_absolute_difference_as_percent_of_the_mean_size": 47.0, "mean_absolute_difference_in_changes_between_members_as_percent_of_their_mean_size": 138.8}, "HSE06-D3 against RPA+rSE": {"on_each_member's_sign": {"agree": 3, "disagree": 0}, "on_each_pair's_order": {"agree": 2, "disagree": 0, "too_close_to_tell": 1}, "mean_difference": -0.0633, "mean_absolute_difference_as_percent_of_the_mean_size": 20.8, "mean_absolute_difference_in_changes_between_members_as_percent_of_their_mean_size": 44.9}, "ωB97M-V against RPA+rSE": {"on_each_member's_sign": {"agree": 3, "disagree": 0}, "on_each_pair's_order": {"agree": 2, "disagree": 0, "too_close_to_tell": 1}, "mean_difference": 0.0633, "mean_absolute_difference_as_percent_of_the_mean_size": 12.5, "mean_absolute_difference_in_changes_between_members_as_percent_of_their_mean_size": 38.8}}}]}